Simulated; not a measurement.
{"property": "binding of a point defect to a dislocation", "host": "Au", "host_structure": "fcc", "dislocation": "1/2⟨110⟩ 60° dislocation", "burgers_vector": "1/2⟨110⟩, 2.89 Å long", "line": "⟨110⟩", "glide_plane": "{111}", "defect": "Cr in place of Au", "series": ["Substitutes for Au, and its vacancy, at the 1/2⟨110⟩ 60° dislocation in Au, by defect", "Cr in place of Au at the dislocations of Au, by dislocation", "Substitutional Cr at the 1/2⟨110⟩ 60° dislocation in fcc elements, by host"], "definition": "The defect's energy in the perfect crystal less that at its best place found at the core, each over the same cell without it, so that a positive value means attraction. The defect is defined by the atoms added and removed, and may take any shape.", "cell": "A periodic cell of 630 atoms, 8.7 Å long along the line, has two straight dislocations of opposite sign. Each lies 22 Å from the nearest other, and the cell was strained to cancel its mean normal stresses across the line, which leaves shear stresses of up to 0.6 GPa. Like dislocations repeat every 44 Å on a glide plane, which makes a split or spread core narrower than a lone one. One dislocation takes the defect.", "method": "Plane-wave PAW DFT in our DFT code, at 0 K, with no vibrations or spin–orbit coupling. Every run has a cutoff of 330 eV (the middle of its fade, and below the program's default for many elements), with our DFT code's larger frozen core for Au, and Gaussian smearing of 0.25 eV. PBEsol relaxed the structures, at its own lattice. The values in r²SCAN and RPBE are single points on those, scaled to each one's own volume. Each supercell's energy follows our DFT code's search for lower electronic states, magnetic ones included. The reference is a perfect supercell of 243 atoms with the same length along the line. Forces are under 0.02 eV/Å, with the atoms over 12 Å across the line from the defect held, on a 1×1×2 k-mesh that is shifted by a quarter step. Half-shifted meshes of 1×2×7 and 3×3×7 in the two cells, run from the same moments with no new search, change PBEsol's binding by -0.01 eV, which is added to each method's value. They also decide between places within 0.08 eV.", "search": "At the core the learned potential PET-OMat made 41 relaxations, from unlike sites and from random leaps. DFT relaxed 6 structures: the lowest of those and some sites picked for their strain or bonding. The perfect crystal was searched likewise, with 1 in DFT.", "known_errors": "This kind of calculation narrowly missed its check against measurements. r²SCAN gave 9 of 13 bindings within a factor of 1.5 (median error 18%), while H in Al, N in Fe, O in Ta and Ag in Al were 36 to 70% too weak. Differences between like cases had 13 of 16 signs right, but a median error of 53%, where 50% was allowed. That covers only the hosts Al, Fe, Ni, Cu, Ag, Ta and W. In a test with embedded-atom potentials, this cell bound a vacancy 15% more strongly in Al and 26% more strongly in Cu than a cell over twice as wide. In 5 DFT repeats, a line at least half as long again changed the binding by 0.015 eV (3%) on average. In 11 random cases, a search twice as wide and from another seed changed none by over 0.03 eV (3%). On nine bindings in Al, Cu, Mo and W, eight of them in smaller cells, r²SCAN in VASP differed by 0.012 eV (2%) on average, and by at most 0.035 eV (9%). On 27 in Al, Nb and Ta it differed by 0.029 eV (4%) on average, and most for Fe, whose moments differed too: by 0.12 eV (14%) in Ta, and by 0.23 eV in Nb, where our DFT code found no binding. In 58 tests of r²SCAN, PBEsol and RPBE on small cells, these settings gave forces within 0.5% of those at 600 eV with the default cores.", "doubts": ["Some of these results are doubtful; see the notes after them."], "binding_energy_eV": {"PBEsol": 0.01, "r²SCAN": 0.0, "RPBE": 0.0}, "agreement": "At least one is within 0.03 eV of zero, so the sign is unsure. They span 0.01 eV, or 300% of their mean size.", "by_place": {"about": "PBEsol's binding at each unlike place that it relaxed, on the relaxations' mesh, plus the finer meshes' change of the best place's binding. So the other rows can be 0.1 eV off.", "columns": ["x from the core's middle (Å)", "y", "the clean site's volume (% over the crystal's)", "nearest atoms", "binding (eV)"], "rows": [[-1.9, -5.1, -0.7, "12 Au at 2.78–2.90 Å", 0.01], [-15.5, 0.1, -0.1, "12 Au at 2.81–2.91 Å", -0.01, "between the dislocations"], [-8.2, -0.2, -0.9, "12 Au at 2.74–3.22 Å", -0.02], [-5.8, -0.3, -1.2, "11 Au at 2.72–2.90 Å", -0.04], [-3.5, -0.3, -1.3, "11 Au at 2.72–2.91 Å", -0.05], [-3.2, 2.1, 4.7, "12 Au at 2.77–3.19 Å", -0.1]]}, "structures_in_PBEsol": {"about": "Of the main states. Atoms are given in Å from the guest, with z along the line, and at the core y normal to {111}. The crystal's nearest neighbours are 2.89 Å apart. A Löwdin charge depends on its basis, and suits only a comparison of the two places.", "clean_core": {"atoms_unlike_the_crystal's_by_common_neighbour_analysis_in_2.89_ang_of_line": {"hcp": 7, "other": 5}}, "at_the_core": {"ang_from_the_core's_middle": 5.5, "side": "the extra half-plane's (compressed)", "clean_site's_Voronoi_volume_percent_over_the_crystal's": -0.7, "nearest_atoms": "12 Au at 2.78–2.90 Å", "ang_off_its_site": 0.0, "host_atoms_that_moved_over_0.3_bonds": 0, "Lowdin_charge_e": 0.31, "moment_added_to_the_cell_muB": 4.0, "guest's_Hirshfeld_moment_muB": 3.51, "atoms": ["Cr 0.00 0.00 0.00", "Au 2.41 0.02 1.39", "Au -2.41 0.00 -1.40", "Au -2.41 0.00 1.45", "Au 2.41 0.03 -1.46", "Au -0.78 2.36 -1.36", "Au 0.78 -2.36 1.38", "Au 0.00 -0.01 2.86", "Au 0.00 0.00 -2.86", "Au -1.65 -2.36 -0.03", "Au 1.63 2.39 0.03", "Au 0.78 -2.36 -1.48", "Au -0.78 2.36 1.50", "Au 3.23 -2.37 -0.09", "Au -3.22 2.41 0.11", "Au -1.67 -2.40 2.86", "Au 1.64 2.43 -2.86", "Au -1.67 -2.40 -2.92", "Au 1.64 2.42 2.93"]}, "in_the_perfect_crystal": {"nearest_atoms": "12 Au at 2.85–2.86 Å", "ang_off_its_site": 0.0, "host_atoms_that_moved_over_0.3_bonds": 0, "Lowdin_charge_e": 0.32, "moment_added_to_the_cell_muB": 4.0, "guest's_Hirshfeld_moment_muB": 3.53, "atoms": ["Cr 0.00 0.00 0.00", "Au -1.65 -2.33 0.00", "Au 1.65 2.33 0.00", "Au 0.82 -2.33 -1.43", "Au -0.82 2.33 1.43", "Au -2.47 0.00 1.43", "Au 2.47 0.00 -1.43", "Au 0.82 -2.33 1.43", "Au -0.82 2.33 -1.43", "Au 2.47 0.00 1.43", "Au -2.47 0.00 -1.43", "Au 0.00 0.00 2.86", "Au 0.00 0.00 -2.86", "Au 3.34 -2.36 0.00", "Au -1.67 -2.36 -2.89", "Au -3.34 2.36 0.00", "Au 1.67 2.36 2.89", "Au -1.67 -2.36 2.89", "Au 1.67 2.36 -2.89"]}}, "notes_on_the_results": {"doubts": ["The defect is hardly bound or is repelled, so the value is only that of the best place tried, 5 Å from the core's middle, and would tend to zero farther out."]}, "run_times": ["PBEsol relaxation of the host alone in the dipole's cell, with a search for lower electronic states, in our DFT code (630 atoms): 240 s on one H200.", "a search of a defect's sites and shapes, with the learned potential PET-OMat, 2 runs (243 to 630 atoms): 63 to 83 s each on 16 vCPUs (AMD EPYC, Intel Xeon).", "PBEsol relaxation of the defect in the dipole's cell, with a search for lower electronic states, in our DFT code, 6 runs (630 atoms): 152 to 169 s each on one H100.", "PBEsol single point of the host alone in the dipole's cell, on a finer mesh, in our DFT code (630 atoms): 45 s on one H100.", "PBEsol single point of the defect in the dipole's cell, on a finer mesh, in our DFT code, 3 runs (630 atoms): 194 to 195 s each on one H100.", "r²SCAN single point of the defect in the dipole's cell, with a search for lower electronic states, in our DFT code (630 atoms): 124 s on one H100.", "r²SCAN single point of the host alone in the dipole's cell, with a search for lower electronic states, in our DFT code (630 atoms): 214 s on one H100.", "RPBE single point of the defect in the dipole's cell, with a search for lower electronic states, in our DFT code (630 atoms): 113 s on one H100.", "RPBE single point of the host alone in the dipole's cell, with a search for lower electronic states, in our DFT code (630 atoms): 135 s on one H100.", "PBEsol relaxation of the host alone in the perfect supercell, with a search for lower electronic states, in our DFT code (243 atoms): 644 s on 16 vCPUs (AMD EPYC).", "PBEsol relaxation of the defect in the perfect supercell, with a search for lower electronic states, in our DFT code (243 atoms): 26 s on one H100.", "PBEsol single point of the host alone in the perfect supercell, on a finer mesh, in our DFT code (243 atoms): 26 s on one H100.", "PBEsol single point of the defect in the perfect supercell, on a finer mesh, in our DFT code (243 atoms): 58 s on one H100.", "r²SCAN single point of the defect in the perfect supercell, with a search for lower electronic states, in our DFT code (243 atoms): 22 s on one H100.", "r²SCAN single point of the host alone in the perfect supercell, with a search for lower electronic states, in our DFT code (243 atoms): 846 s on 16 vCPUs (AMD EPYC).", "RPBE single point of the defect in the perfect supercell, with a search for lower electronic states, in our DFT code (243 atoms): 20 s on one H100.", "RPBE single point of the host alone in the perfect supercell, with a search for lower electronic states, in our DFT code (243 atoms): 603 s on 16 vCPUs (AMD EPYC)."]}